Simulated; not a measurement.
{"formula": "La2RhAl4Ge2", "space_group": "I4/mmm", "property": "magnetic ground state among collinear orders", "method": {"name": "r²SCAN", "program": "dft", "known_error": "On metals with no moment on V to Ni or in an f shell in our tests, it told rightly whether a magnet has a net moment or is an antiferromagnet in 4 of 7, gave moments to 7 of 18 that have no magnetic order, and made weak magnets' moments several times too large. Its competing phases and elements may have used any of our builds. Put on one zero, their energies agreed within 0.13 meV per atom in nine of ten, but about one magnetic run in fifty ended in another state."}, "notes": ["The moments are spins alone, and a site's is that within a sphere whose radius is about 0.4 of its atom's shortest bond."], "caution": "Some of these results are doubtful; see the notes after them.", "structure": {"cell": {"a": 4.293, "c": 20.346}, "sites": [["La", "4e", 0, 0, 0.1838], ["Rh", "2a", 0, 0, 0], ["Al", "8g", 0, 0.5, 0.065], ["Ge", "4e", 0, 0, 0.3466]], "relaxed_in": "r²SCAN", "starting_structure": "a guess, made by putting other elements into another crystal's structure, and relaxing or resizing it with learned potentials"}, "values": {"magnetic_order": "antiferromagnetic", "kind_of_order_is_decided_in_this_method": true, "net_moment_μB_per_formula_unit": 0.0, "site_moments_μB": {"La": [0.12, -0.12], "Ge": [0.01, -0.01]}, "list_of_orders": [{"order": "the ground state's order (spins opposed in all of the La–La pairs at 7.48 Å)", "energy_meV_per_magnetic_atom": -5.5}, {"order": "parallel spins", "energy_meV_per_magnetic_atom": 0}]}, "ground_state": {"method": "r²SCAN", "program": "dft", "energy_above_hull_meV_per_atom": 3}, "notes_on_the_results": {"notes": ["By their coarse meshes of k-points, the list's energies can be several meV off.", "Spins are parallel out to 7.30 Å, and opposed in all of the La–La pairs at 7.48 Å and in none at 8.59 Å. Each spin is spread over several atoms or lies between them. The spin density's absolute value adds up to 0.87 μB per formula unit, and the moments within atomic spheres, without their signs, to 0.26. The state that counts as parallel spins has a net moment of 0.70 μB per formula unit. DFT often gives a metal weak moments that the real one lacks, so this one's may not be real.", "This is the lowest state found from 11 collinear starts. The list's distances and energies, per La, are from rougher runs with fewer k-points, on the structure relaxed from parallel spins. With the full k-points, and relaxed only where that promised a gain, this state lies 2.7 meV per La below parallel spins. Relaxing this order promised next to no gain, so its structure is the one to which the parallel start relaxed. Most of the moment lies outside the spheres of the atoms that count as magnetic, so these energies aren't couplings between those atoms' spins. The list leaves out the starts that lost their opposed spins, or that were compared only on other k-points. On the structure relaxed from parallel spins, this order lies 2.7 meV per La below them with the full k-points, and 2.2 below them with a finer mesh."]}}